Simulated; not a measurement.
{"formula": "Na2IrH2F8", "space_group": "C2/m", "property": "magnetic ground state among collinear orders", "method": {"name": "r²SCAN", "program": "The DFT code, and the DFT code for spin–orbit coupling, in r²SCAN's locally collinear form", "known_error": "On insulators without a U in our tests, it told rightly whether a magnet has a net moment or is an antiferromagnet in 124 of 135, missed measured ordered moments by 0.4 μB on average, and gave an order to 9 of 22 that really have none. Its competing phases and elements may have used any of our builds. Put on one zero, their energies agreed within 0.13 meV per atom in nine of ten, but about one magnetic run in fifty ended in another state."}, "notes": ["The moments are spins alone, and a site's is that within a sphere whose radius is about 0.4 of its atom's shortest bond. That holds only a third to three quarters of a 4d or 5d ion's spin.", "A label such as F3 counts that element's sites, in the structure's order.", "The values with spin–orbit coupling rest on a further run, with no atom moved and the spins started along c. All the others leave it out.", "The magnetic orders were compared without spin–orbit coupling, which is strong on Ir, and can change which is lowest."], "caution": "Some of these results are doubtful; see the notes after them.", "structure": {"cell": {"a": 7.352, "b": 8.032, "c": 5.506, "beta": 114.43}, "sites": [["Na", "4g", 0, 0.2643, 0], ["Ir", "2c", 0, 0, 0.5], ["H", "4i", 0.352, 0, 0.2764], ["F", "4i", 0.1438, 0, 0.263], ["F", "4i", 0.4675, 0, 0.2355], ["F", "8j", 0.1643, 0.1693, 0.7367]], "relaxed_in": "r²SCAN", "starting_structure": "a guess, made by putting other elements into another crystal's structure, and relaxing or resizing it with learned potentials"}, "values": {"magnetic_order": "ferromagnetic", "kind_of_order_is_decided_in_this_method": false, "net_moment_μB_per_formula_unit": 1.0, "magnetisation_T": 0.079, "site_moments_μB": {"Ir": 0.51, "F3": 0.06}, "with_spin_orbit": {"sizes_of_spin_moments_μB": {"Ir": 0.21}, "net_spin_moment_μB_per_formula_unit": 0.41}, "without_it_on_the_same_k_points": {"sizes_of_spin_moments_μB": {"Ir": 0.51}, "net_spin_moment_μB_per_formula_unit": 1.0}}, "ground_state": {"method": "r²SCAN", "program": "The DFT code, and the DFT code for spin–orbit coupling, in r²SCAN's locally collinear form", "energy_above_hull_meV_per_atom": 0}, "notes_on_the_results": {"notes": ["The lowest orders that were compared lie within 1 meV per magnetic atom of each other, so in this method the crystal would order only below about 10 K, if at all, unless other pairs of spins couple more strongly.", "The magnetic order is undecided, since the lowest states are too close to rank with confidence. One of them has opposed spins and no net moment, and the values are for another.", "This is the lowest state found from seven collinear starts. With the full k-points, and relaxed only where that promised a gain, the best other state, in which the share of Ir–Ir pairs that are opposed is none at 5.44 Å and all at 5.51 Å, lies within 0.1 meV per Ir of it. The gap depends on the order: in r²SCAN and on the same k-points, another state, with opposed spins and no net moment, has a gap that is 0.06 eV wider.", "Without a U, the gap in r²SCAN of a compound with moments on an open d shell can be several times too narrow.", "The two runs' gaps are 0.86 eV with the coupling and 0.77 eV without it, and the gap that is given adds that change to the ground state's own. The spins' common axis was held where it started, and another may be lower in energy.", "With spin–orbit coupling, Ir's spin density can point many ways within each atom, and r²SCAN has no unique form for that. The run with it takes the locally collinear form, which follows the spin's direction at each point. The gap and Ir's spin can depend strongly on that choice, and on the code. The projected form, which is the DFT code's default and takes only the spin along one axis, tends to give narrower gaps, and the multicollinear form wider ones. None is known to be the most accurate.", "The integral of the spin density's size, whatever its direction, is 1.08 μB per formula unit with the coupling and 1.08 without it."]}}